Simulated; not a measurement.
{"series": "Adsorption of the hydrogen halides on fluorinated anatase TiO₂(001), with 4.7 terminal F per nm²", "what_changes": "the halogen", "about": "These values are gathered from the members' own records, and the series may have further members that aren't given here. A pair of members is compared in the methods that have both. The methods disagree on it if two put it in opposite orders, each by more than any stated margin, and it's otherwise too close to tell if one is within that margin. Signs are counted likewise. A percentage is null where the mean size is within the margin. Agreement between methods doesn't show that they're right.", "quantities": [{"quantity": "adsorption energy, in eV", "methods_and_checks": ["Plane-wave PAW DFT, with one adsorbate in a periodic slab's cell. A learned potential proposed the poses, r²SCAN+rVV10 relaxed the best, and the other functionals took its lowest structure, which they relaxed again on metals and left as it was elsewhere, so another form may be lower in them. Each value is for the lowest structure found in which the adsorbate stays whole, counted from the clean slab and the free adsorbate, and is negative for binding. A member that reacted in every start, or in effect in its lowest structure, is missing. Reactions weren't searched for and no barrier was calculated, so a member with no remark on a lower product may be only metastable too. Members can also differ in their cell, as each one's coverage shows, and unlike surfaces in their slab's thickness and in how fully they're ended."], "members": [{"member": "HF", "note": "0.8 per nm²; F bonded to the surface's Ti at 2.11 Å, hydrogen-bonded; its class is unchecked against measurements", "r²SCAN+rVV10": -0.65, "rev-vdW-DF2": -0.46, "RPBE-D3": -0.21, "HSE06-D3": -0.34, "ωB97M-V": -0.54}, {"member": "HCl", "note": "0.8 per nm²; Cl bonded to the surface's Ti at 2.59 Å, hydrogen-bonded; its class is unchecked against measurements", "r²SCAN+rVV10": -0.47, "rev-vdW-DF2": -0.32, "RPBE-D3": -0.14, "HSE06-D3": -0.29, "ωB97M-V": -0.36}, {"member": "HBr", "note": "0.8 per nm²; Br bonded to the surface's Ti at 2.71 Å, hydrogen-bonded; its class is unchecked against measurements", "r²SCAN+rVV10": -0.46, "rev-vdW-DF2": -0.3, "RPBE-D3": -0.13, "HSE06-D3": -0.3, "ωB97M-V": -0.31}], "agreement": {"margin": 0.05, "all methods": {"on_each_member's_sign": {"agree": 3, "disagree": 0}, "on_each_pair's_order": {"agree": 0, "disagree": 0, "too_close_to_tell": 3}}, "rev-vdW-DF2 against r²SCAN+rVV10": {"on_each_member's_sign": {"agree": 3, "disagree": 0}, "on_each_pair's_order": {"agree": 2, "disagree": 0, "too_close_to_tell": 1}, "mean_difference": 0.167, "mean_absolute_difference_as_percent_of_the_mean_size": 31.6, "mean_absolute_difference_in_changes_between_members_as_percent_of_their_mean_size": 21.1}, "RPBE-D3 against r²SCAN+rVV10": {"on_each_member's_sign": {"agree": 3, "disagree": 0}, "on_each_pair's_order": {"agree": 2, "disagree": 0, "too_close_to_tell": 1}, "mean_difference": 0.367, "mean_absolute_difference_as_percent_of_the_mean_size": 69.6, "mean_absolute_difference_in_changes_between_members_as_percent_of_their_mean_size": 57.9}, "HSE06-D3 against r²SCAN+rVV10": {"on_each_member's_sign": {"agree": 3, "disagree": 0}, "on_each_pair's_order": {"agree": 0, "disagree": 0, "too_close_to_tell": 3}, "mean_difference": 0.217, "mean_absolute_difference_as_percent_of_the_mean_size": 41.1, "mean_absolute_difference_in_changes_between_members_as_percent_of_their_mean_size": 78.9}, "ωB97M-V against r²SCAN+rVV10": {"on_each_member's_sign": {"agree": 3, "disagree": 0}, "on_each_pair's_order": {"agree": 2, "disagree": 0, "too_close_to_tell": 1}, "mean_difference": 0.123, "mean_absolute_difference_as_percent_of_the_mean_size": 23.4, "mean_absolute_difference_in_changes_between_members_as_percent_of_their_mean_size": 21.1}}}]}